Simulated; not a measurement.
{"formula": "BiMgO(AsO4)", "space_group": "P-1", "property": "infrared spectrum", "method": {"name": "r²SCAN, from the harmonic vibrations at Γ and the Born charges", "program": "dft", "known_error": "In our tests of r²SCAN on 200 measured infrared and Raman lines of 41 crystals, half of the frequencies were within 1.6% and nine in ten within 7%, soft ones worst, but no intensity was compared with a measurement."}, "notes": ["By symmetry, the optical modes are 24Ag, seen in Raman spectra alone; and 21Au, seen in infrared spectra alone.", "Only a few kinds of bond are examined in naming a mode's motion, so it may also stretch others.", "The lines are at their harmonic, transverse frequencies. Stability away from Γ wasn't calculated. Intensities are areas, averaged over directions and for a mole of the formula as it's written. A relative one has the largest as 100, and is null where symmetry forbids the line. Only the main shares of the kinetic energy are given.", "The values leave out spin–orbit coupling.", "The remaining notes are on the crystal's structure and ground state.", "With spin–orbit coupling a gap in r²SCAN is usually too narrow, so it needn't be nearer the real one than the gap without."], "caution": "Some of these results are doubtful; see the notes after them.", "structure": {"cell": {"a": 5.29, "b": 6.764, "c": 6.868, "alpha": 110.81, "beta": 107.95, "gamma": 95.86}, "sites": [["Bi", "2i", 0.0921, 0.2609, 0.0321], ["Mg", "2i", 0.331, 0.8656, 0.7295], ["As", "2i", 0.3425, 0.3161, 0.6127], ["O", "2i", 0.0814, 0.2751, 0.3742], ["O", "2i", 0.234, 0.1549, 0.7258], ["O", "2i", 0.2688, 0.9998, 0.0477], ["O", "2i", 0.3721, 0.7394, 0.4277], ["O", "2i", 0.4181, 0.5832, 0.7921]], "relaxed_in": "r²SCAN", "starting_structure": "a guess, made by putting other elements into another crystal's structure, and relaxing or resizing it with learned potentials"}, "values": {"infrared_active_lines": 21, "strongest_line_cm-1": 531, "its_intensity_km_per_mol": 751, "total_intensity_km_per_mol": 5646, "highest_polar_longitudinal_frequency_cm-1": 899, "lines": [{"frequency_cm-1": 65, "symmetry": "Ag", "relative_intensity": null, "raman_active": true, "kinetic_energy": "Bi 90%"}, {"frequency_cm-1": 87, "symmetry": "Ag", "relative_intensity": null, "raman_active": true, "kinetic_energy": "Bi 95%"}, {"frequency_cm-1": 105, "symmetry": "Au", "relative_intensity": 18, "raman_active": false, "kinetic_energy": "Bi 41%, O 33%, As 22%"}, {"frequency_cm-1": 114, "symmetry": "Ag", "relative_intensity": null, "raman_active": true, "kinetic_energy": "O 48%, As 47%", "motion": "shifts AsO₄ groups"}, {"frequency_cm-1": 122, "symmetry": "Au", "relative_intensity": 21, "raman_active": false, "kinetic_energy": "Bi 38%, O 29%, As 25%"}, {"frequency_cm-1": 140, "symmetry": "Ag", "relative_intensity": null, "raman_active": true, "kinetic_energy": "Bi 41%, O 36%, As 17%"}, {"frequency_cm-1": 141, "symmetry": "Au", "relative_intensity": 13, "raman_active": false, "kinetic_energy": "Bi 39%, O 31%, As 26%"}, {"frequency_cm-1": 152, "symmetry": "Ag", "relative_intensity": null, "raman_active": true, "kinetic_energy": "As 52%, O 39%", "motion": "shifts AsO₄ groups"}, {"frequency_cm-1": 170, "symmetry": "Ag", "relative_intensity": null, "raman_active": true, "kinetic_energy": "O 37%, Bi 35%"}, {"frequency_cm-1": 199, "symmetry": "Ag", "relative_intensity": null, "raman_active": true, "kinetic_energy": "O 47%, As 25%, Bi 19%"}, {"frequency_cm-1": 205, "symmetry": "Au", "relative_intensity": 2, "raman_active": false, "kinetic_energy": "O 86%", "motion": "turns AsO₄ groups"}, {"frequency_cm-1": 214, "symmetry": "Ag", "relative_intensity": null, "raman_active": true, "kinetic_energy": "O 75%", "motion": "turns AsO₄ groups"}, {"frequency_cm-1": 224, "symmetry": "Au", "relative_intensity": 23, "raman_active": false, "kinetic_energy": "O 89%", "motion": "turns AsO₄ groups"}, {"frequency_cm-1": 232, "symmetry": "Au", "relative_intensity": 10, "raman_active": false, "kinetic_energy": "O 81%", "motion": "turns AsO₄ groups"}, {"frequency_cm-1": 234, "symmetry": "Ag", "relative_intensity": null, "raman_active": true, "kinetic_energy": "O 81%", "motion": "turns AsO₄ groups"}, {"frequency_cm-1": 275, "symmetry": "Au", "relative_intensity": 11, "raman_active": false, "kinetic_energy": "Mg 46%, O 42%"}, {"frequency_cm-1": 282, "symmetry": "Ag", "relative_intensity": null, "raman_active": true, "kinetic_energy": "O 50%, Mg 45%", "motion": "stretches Mg–O"}, {"frequency_cm-1": 307, "symmetry": "Au", "relative_intensity": 46, "raman_active": false, "kinetic_energy": "O 59%, Mg 29%"}, {"frequency_cm-1": 310, "symmetry": "Ag", "relative_intensity": null, "raman_active": true, "kinetic_energy": "Mg 61%, O 34%", "motion": "stretches Mg–O"}, {"frequency_cm-1": 319, "symmetry": "Ag", "relative_intensity": null, "raman_active": true, "kinetic_energy": "O 63%, Mg 34%"}, {"frequency_cm-1": 320, "symmetry": "Au", "relative_intensity": 3, "raman_active": false, "kinetic_energy": "Mg 43%, O 32%, As 24%"}, {"frequency_cm-1": 334, "symmetry": "Au", "relative_intensity": 34, "raman_active": false, "kinetic_energy": "O 80%", "motion": "stretches Mg–O"}, {"frequency_cm-1": 346, "symmetry": "Au", "relative_intensity": 29, "raman_active": false, "kinetic_energy": "Mg 63%, O 28%", "motion": "stretches Mg–O"}, {"frequency_cm-1": 348, "symmetry": "Ag", "relative_intensity": null, "raman_active": true, "kinetic_energy": "O 96%", "motion": "bends AsO₄ groups"}, {"frequency_cm-1": 372, "symmetry": "Ag", "relative_intensity": null, "raman_active": true, "kinetic_energy": "Mg 54%, O 42%", "motion": "stretches Mg–O"}, {"frequency_cm-1": 384, "symmetry": "Au", "relative_intensity": 11, "raman_active": false, "kinetic_energy": "O 88%", "motion": "bends AsO₄ groups"}, {"frequency_cm-1": 401, "symmetry": "Ag", "relative_intensity": null, "raman_active": true, "kinetic_energy": "O 61%, Mg 30%", "motion": "bends AsO₄ groups"}, {"frequency_cm-1": 410, "symmetry": "Au", "relative_intensity": 47, "raman_active": false, "kinetic_energy": "O 77%, As 15%", "motion": "bends AsO₄ groups"}, {"frequency_cm-1": 421, "symmetry": "Au", "relative_intensity": 57, "raman_active": false, "kinetic_energy": "O 77%", "motion": "bends AsO₄ groups"}, {"frequency_cm-1": 433, "symmetry": "Ag", "relative_intensity": null, "raman_active": true, "kinetic_energy": "O 85%", "motion": "bends AsO₄ groups"}, {"frequency_cm-1": 438, "symmetry": "Au", "relative_intensity": 67, "raman_active": false, "kinetic_energy": "O 77%, As 16%", "motion": "bends AsO₄ groups"}, {"frequency_cm-1": 458, "symmetry": "Ag", "relative_intensity": null, "raman_active": true, "kinetic_energy": "O 80%", "motion": "bends AsO₄ groups"}, {"frequency_cm-1": 466, "symmetry": "Ag", "relative_intensity": null, "raman_active": true, "kinetic_energy": "O 87%", "motion": "bends AsO₄ groups"}, {"frequency_cm-1": 476, "symmetry": "Au", "relative_intensity": 16, "raman_active": false, "kinetic_energy": "O 90%", "motion": "stretches Mg–O"}, {"frequency_cm-1": 488, "symmetry": "Ag", "relative_intensity": null, "raman_active": true, "kinetic_energy": "O 91%", "motion": "stretches Bi–O"}, {"frequency_cm-1": 531, "symmetry": "Au", "relative_intensity": 100, "raman_active": false, "kinetic_energy": "O 92%", "motion": "stretches Bi–O"}, {"frequency_cm-1": 595, "symmetry": "Ag", "relative_intensity": null, "raman_active": true, "kinetic_energy": "O 97%", "motion": "stretches Bi–O and Mg–O"}, {"frequency_cm-1": 779, "symmetry": "Ag", "relative_intensity": null, "raman_active": true, "kinetic_energy": "O 83%, As 17%", "motion": "stretches As–O antisymmetrically"}, {"frequency_cm-1": 781, "symmetry": "Ag", "relative_intensity": null, "raman_active": true, "kinetic_energy": "O 81%, As 19%", "motion": "stretches As–O antisymmetrically"}, {"frequency_cm-1": 793, "symmetry": "Au", "relative_intensity": 94, "raman_active": false, "kinetic_energy": "O 83%, As 17%", "motion": "stretches As–O antisymmetrically"}, {"frequency_cm-1": 800, "symmetry": "Au", "relative_intensity": 68, "raman_active": false, "kinetic_energy": "O 86%", "motion": "stretches As–O antisymmetrically"}, {"frequency_cm-1": 833, "symmetry": "Au", "relative_intensity": 44, "raman_active": false, "kinetic_energy": "O 90%", "motion": "stretches As–O"}, {"frequency_cm-1": 838, "symmetry": "Ag", "relative_intensity": null, "raman_active": true, "kinetic_energy": "O 93%", "motion": "stretches As–O"}, {"frequency_cm-1": 855, "symmetry": "Ag", "relative_intensity": null, "raman_active": true, "kinetic_energy": "O 86%", "motion": "stretches As–O"}, {"frequency_cm-1": 859, "symmetry": "Au", "relative_intensity": 38, "raman_active": false, "kinetic_energy": "O 87%", "motion": "stretches As–O"}]}, "ground_state": {"method": "r²SCAN", "program": "dft", "energy_above_hull_meV_per_atom": 0, "magnetic_order": "none"}, "notes_on_the_results": {"notes": ["The second strongest line, at 793 cm⁻¹, is 94% as strong as the strongest, so a small error could make them change places.", "The Born charges, as means over directions and each element's atoms, are 4.03 for Bi, 2.25 for Mg, 3.67 for As and −1.99 for O. A line's dipole needn't follow from the mean Born charges, since their principal values run from 2.93 to 4.99 for Bi, from 2.81 to 4.23 for As and from −3.46 to −1.07 for O.", "The remaining notes are on the crystal's structure and ground state.", "Without spin–orbit coupling, a wide gap in r²SCAN of an oxide of Bi is typically within about 10% of the measured edge of absorption."]}, "run_times": {"this_property": ["r²SCAN DFPT Γ-point phonons, permittivity and Born charges with their ground state (16 atoms, 48 k-points, further k-points of its own for the field's response): 41 s on 16 vCPUs (AMD EPYC)."]}}